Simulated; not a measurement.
{"what": "One Ar atom of 25 eV hits β-Si₃N₄(0001) with 6.0 NH₂ and 6.0 NH per nm², after 6.0 exchanges per nm² of NH₂ for Cl, along the normal, as an ion from a plasma would", "aimed_at": "point 1 of an evenly scattered sequence", "series": "Other records change one of the energy, the projectile, the angle, the aim and the surface.", "method": "Born–Oppenheimer dynamics on r²SCAN forces from plane-wave PAW DFT in VASP, at a cutoff of 400 eV, with the PAW files Si_GW, N_GW_new, H_GW, Cl_h and Ar_GW, the Γ point, Gaussian smearing of 0.08 eV and no dipole correction. Our script moved the atoms by velocity Verlet, with a varying time step. The slab was relaxed in r²SCAN, to forces of 0.04 eV/Å, and starts at rest, with no thermal or zero-point motion. The Ar arrives as a neutral atom with 25 eV far from the surface, and stands for an ion that has been neutralised on its way in. The atoms at the slab's back are on weak springs, with friction and a mass of at least 16 daltons, so that they take up the shock as a deep solid would. Atoms over 4.9 Å to the side of the first contact have a weaker friction, which takes up what would have spread sideways, unless the projectile has touched them or they're off their sites. Spin-polarised states are tried as atoms come loose. They're also tried every 70 steps while a bond is broken. If a trial's state is lower, and the atom or group that gains the moment is loose, that gets the difference back as motion, having been pulled back by too high a state. Otherwise the difference is lost. Whatever comes clear of the slab is taken out of the cell, and its energy is corrected for the rest of its way by calculating it and the slab apart. The run ends 60 fs after the last atom had 1 eV or was on its way out, or at a limit of time or steps. It goes on for up to 510 fs after the hardest collision while a halogen, or a projectile heavier than He, is driven in and most of the energy is potential, since it may then rebound. If a bond has changed, an atom other than H is over 2 Å from its place, or the slab has gained or lost an atom, it's then relaxed with its back held, which is a sudden quench.", "surface": "The slab was cut from the bulk crystal, with five atomic planes. Its lowest layers are held at the bulk's places, and their cut bonds are capped with H. Its top was annealed with the learned potential PET-MAD-S 1.6, and r²SCAN+rVV10 then chose among several forms. The crystal's own narrow channels run straight through the slab, to its held back. The modified layer is the lowest of 15,100 structures that a search on learned potentials tried, of which r²SCAN+rVV10 in our DFT code relaxed and ranked the best. It needn't be the form that a plasma leaves. The cell is Si₄₅Cl₉N₆₀H₂₇, over 150 Å², and 8.8 Å thick. Here only 60 atoms count as its back, and the rest are free. Before the impact, as judged by distance, 9 of the cell's 9 Cl atoms are already bonded to the host (as 9 SiCl).", "known_errors": "This is one trajectory, and no yield or mean. The first collision changes smoothly with the aim and the energy, but what leaves and what damage stays can change wholly with a shift of a few tenths of an Å, as a real surface's vibrations would bring. The surface is undamaged, where one under a plasma is soon disordered. The electrons stay in their ground state, so an ion's neutralisation energy and any heating of the electrons are left out. Along the part of its path that lies no more than 1 Å outside the slab, Lindhard and Scharff's formula puts the projectile's loss to them at 1.5 eV (6% of its energy), which is only a rough guide for so slow an atom, and ignores the slab's gap, which should lessen it. The usual cells' sizes and frictions were tested with the learned potential NEP89 and a ZBL repulsion, on 780 impacts of Ar at 25 to 75 eV on 13 surfaces, against cells of about 800 to 1,500 atoms, which for the amorphous ones were wider but no deeper. The projectile's fate was the same in 97%, and the energy that it kept differed by a mean 0.4% of the impact's. Where either cell lost an atom off its top, both lost as many in about 70%. The counts of broken bonds differed by 28% of their mean. This sort of impact hasn't been checked against measurements.", "depths": "Depths count down from the host's top, which is the highest atom of its own elements in the slab at rest, outside any loose molecule, and are negative above that. Bonds are judged by distance.", "first_atoms_near_the_line_of_flight_in_r²SCAN": [{"atom": "H", "depth_Å": -0.72, "off_the_line_by_Å": 0.08, "bonded_to": "1 N", "its_shortest_bond_Å": 1.02, "Bader_charge_e": 0.52}, {"atom": "N", "depth_Å": 0.14, "off_the_line_by_Å": 0.49, "bonded_to": "2 Si and 1 H", "its_shortest_bond_Å": 1.02, "Bader_charge_e": -2.04}, {"atom": "Si", "depth_Å": 1.51, "off_the_line_by_Å": 0.69, "bonded_to": "4 N", "its_shortest_bond_Å": 1.7, "Bader_charge_e": 3.09}, {"atom": "N", "depth_Å": 1.41, "off_the_line_by_Å": 2.0, "bonded_to": "3 Si", "its_shortest_bond_Å": 1.73, "Bader_charge_e": -2.31}], "outcome_in_r²SCAN": "The Ar is reflected, and keeps 3.68 eV (14.7% of its energy). Nothing else leaves within 293 fs. Once relaxed, atoms of the slab that have moved by over 1 Å: 1 H (it began 0.7 Å above the host's top). The furthest move is 3.90 Å. Bonds between its remaining atoms that are broken: 1 N–H. New ones: 1 N–H (1.08 Å).", "the_trajectory_in_r²SCAN": {"fs": 293, "steps": 322, "the_projectile's_greatest_depth_Å": -0.19, "its_closest_approaches_Å": {"Cl": 2.4, "H": 1.42, "N": 1.85, "Si": 2.36}, "what_came_clear": [{"what": "Ar", "through": "the top", "clear_after_fs": 213, "kinetic_energy_far_away_eV": 3.68, "degrees_from_the_normal": 9, "turned_by_degrees": 171, "cost_of_the_rest_of_its_way_when_taken_out_eV": 0.02}], "greatest_kinetic_energy_of_one_of_the_slab's_atoms_eV": {"Si": {"in_the_trajectory": 1.63, "from_a_head-on_collision_of_two_free_atoms": 24.24}, "N": {"in_the_trajectory": 4.81, "from_a_head-on_collision_of_two_free_atoms": 19.22}, "H": {"in_the_trajectory": 3.1, "from_a_head-on_collision_of_two_free_atoms": 2.4}, "Cl": {"in_the_trajectory": 0.53, "from_a_head-on_collision_of_two_free_atoms": 24.91}}, "where_the_energy_is_at_the_end_eV": {"the_motion_of_all_that_left": 3.68, "the_motion_of_all_that_stayed": 4.35, "potential_energy": 6.29, "taken_up_by_friction": 10.58, "lost_by_the_total's_error": 0.1}, "some_steps": {"columns": ["fs", "the projectile's depth, Å", "its kinetic energy, eV", "its nearest atom, Å", "the slab's kinetic energy, eV", "the potential energy, eV"], "rows": [[1.2, -4.6, 25.02, "Cl 3.68", 0.0, -0.02], [7.1, -3.95, 24.95, "Cl 3.20", 0.0, 0.04], [13.0, -3.31, 24.55, "H 2.59", 0.0, 0.44], [19.0, -2.66, 23.28, "H 1.96", 0.04, 1.68], [25.1, -2.04, 19.78, "H 1.47", 0.49, 4.73], [32.7, -1.38, 11.05, "H 1.76", 3.78, 10.18], [35.9, -1.17, 7.78, "N 1.85", 5.44, 11.78], [44.3, -0.77, 3.1, "N 2.14", 11.4, 10.49], [87.8, -0.32, 1.87, "H 2.46", 6.43, 14.21], [123.7, -1.28, 3.05, "H 2.32", 5.54, 12.33], [169.5, -3.03, 3.6, "H 2.96", 7.6, 7.88], [199.6, -4.28, 3.7, "Cl 3.78", 5.38, 8.87], [240.3, null, null, null, 5.32, 7.36], [280.3, null, null, null, 4.1, 6.98]]}}, "the_hardest_collision": {"about": "The step with the greatest force on the projectile, before anything had left. Its potential energy counts from the slab at rest and the projectile far away, and is a single point in each method on r²SCAN's structures.", "fs": 35.9, "depth_Å": -1.17, "nearest_atom": "N", "distance_Å": 1.85, "r²SCAN_force_eV_per_Å": 16.0, "the_projectile's_kinetic_energy_eV": 7.78, "potential_energy_eV": {"r²SCAN": 11.78, "r²SCAN+rVV10": 11.58, "PBEsol": 10.94, "RPBE": 12.34}, "the_methods'_spread": "1.40 eV, which is 6% of the impact's energy"}, "afterwards": {"about": "The slab was relaxed in r²SCAN to forces of 0.07 eV/Å, which can leave a few tenths of an eV of strain. The lasting energy is that of this slab, and of each atom or group that was taken out, relaxed and at rest, over the untouched slab's and the free projectile's. The other methods' are single points on r²SCAN's structures.", "lasting_energy_eV (negative is downhill)": {"r²SCAN": 2.04, "r²SCAN+rVV10": 2.03, "PBEsol": 1.84, "RPBE": 1.88}, "methods_on_its_sign": "they agree", "starting_places_with_no_like_atom_within_1_Å": "1 H", "the_furthest_moves_of_over_1_Å": ["H from 0.00 0.08 0.72 to -0.41 -2.90 -1.75"]}, "starting_structure": {"about": "36 atoms at and beneath the first contact, relaxed in r²SCAN. All places are in Cartesian Å, with x and y from the aim, and z from the host's top. The line of flight crosses x = y = 0 at z = 3.73.", "cell": [[-6.579, 11.395, 0.0], [-6.579, -11.395, 0.0], [0.0, 0.0, 22.8]], "r²SCAN_gap_on_these_k-points_eV": 4.8, "atoms": ["Cl -0.55 2.24 1.73", "Cl 1.79 -1.81 1.73", "Cl -2.45 -1.56 1.73", "H 0.00 0.08 0.72", "H 3.38 -0.26 0.72", "H 1.99 2.84 0.72", "H -4.59 -0.95 0.72", "H -3.20 3.54 0.72", "N -0.41 -2.91 0.00", "N -0.41 4.69 0.00", "Si -1.44 -1.55 -0.07", "Si 1.29 -2.69 -0.07", "Si -1.06 3.11 -0.07", "Si -1.06 -4.49 -0.07", "N -0.46 -0.18 -0.14", "N 3.84 -0.52 -0.14", "N 1.98 3.37 -0.14", "N -2.74 3.28 -0.14", "N -4.60 -0.43 -0.14", "N 1.98 -4.22 -0.14", "N 1.79 0.89 -1.41", "Si 0.07 0.69 -1.51", "Si 2.82 -0.50 -1.51", "Si 2.47 2.48 -1.51", "Si -4.11 -1.32 -1.51", "N -0.62 2.27 -1.52", "N 1.79 -1.88 -1.52", "N -2.39 -1.52 -1.52", "N -0.41 -2.91 -2.96", "N -0.42 -0.12 -2.97", "Si -1.44 -1.52 -2.97", "Si 1.31 -2.70 -2.97", "Si -1.09 3.10 -2.97", "N 3.77 -0.52 -2.97", "Si 0.07 0.68 -4.42", "N 1.79 0.89 -4.42"]}, "run_times": ["r²SCAN relaxation in VASP (141 atoms): 453 s on 32 vCPUs (AMD EPYC).", "single points of a free atom or molecule in VASP, in several spin states (r²SCAN) (1 atoms): 32 s on 16 vCPUs (AMD EPYC).", "a leg of a r²SCAN trajectory in VASP, 2 runs (142 atoms): 2,849 to 7,241 s each on 32 vCPUs (AMD EPYC).", "single points in VASP (r²SCAN, r²SCAN+rVV10, PBEsol, RPBE), 3 runs (141 to 142 atoms): 191 to 268 s each on 32 vCPUs (Intel Xeon).", "single points of a free atom or molecule in VASP, in several spin states (r²SCAN, r²SCAN+rVV10, PBEsol, RPBE) (1 atoms): 54 s on 16 vCPUs (AMD EPYC).", "r²SCAN relaxation in VASP, after an impact (141 atoms): 1,203 s on 32 vCPUs (AMD EPYC).", "r²SCAN single point in VASP, with Bader's charges by critic2 (141 atoms): 239 s on 32 vCPUs (AMD EPYC)."]}